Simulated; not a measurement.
{"material": "R-3m SmSI(0001) on Pnnm RuP₂(010)", "family": "junctions of semiconductors and insulators", "design": {"substrate": "RuP2", "film": "SmSI", "fit": 1}, "method": "One abrupt interface between two stoichiometric slabs in vacuum, at 0 K, with the film strained to the substrate. Indices are on the axes of each space group's standard setting. Each crystal was relaxed beforehand in r²SCAN+rVV10 in VASP. The learned potential PET-MAD ranked its faces and endings, and with D3 chose the arrangement, and but for magnetic metals and some other magnets set the film's thinning and inner displacements and each slab's far face, which DFT holds as they are. r²SCAN+rVV10 in our DFT code (PAW, 480 eV, dipole correction) relaxed up to 6 Å on each side of the interface, and the same atoms of each slab alone, for up to three pairs of endings. The values are those of the pair with the highest work of separation less the cost of its two cuts, which is the potential's less what the bare slabs gain in DFT. Band edges are those of the unstrained bulk crystals in HSE06, plus any spin–orbit shift from r²SCAN in VASP, lined up by the atoms' potentials in each slab's middle, and followed to the interface along any field there.", "check_against_measurements": {"summary": "The valence offsets were compared with published measurements on 103 pairs, whatever face was measured, and the conduction offsets on 40, many of them derived from measured gaps. They were 0.91 and 0.93 eV off (root mean square). Half of the valence offsets were within 0.38 eV, but 19 missed by over 1 eV, and the worst by 3.9 eV. Sorted afterwards, those with a face that is said to be made neutral by a partly filled plane, or with a warning of a field, did no better than predicting no change, and those with a gap of over 6 eV were about 1.2 eV off. The work and the dipole are unchecked. About a fifth of the library was added after this comparison: most of its magnets, ordered alloys and semimetals, every crystal of over 24 atoms, and those with Pr, Nd or a noble gas.", "properties": {"valence offset": {"bar": "missed, with a mean error in a change of 0.92 eV, against a bar of 0.35 and 1.76 for predicting no change", "least_change_taken_as_resolved": "0.95 eV"}, "conduction offset": {"bar": "missed, with a mean error in a change of 0.70 eV, against a bar of 0.35 and 1.42 for predicting no change", "least_change_taken_as_resolved": "0.95 eV"}}}, "known_limit": "Where our DFT code holds a lanthanide's 4f shell in the core, it uses pslibrary's PAW files with an added f projector. That projector was set by agreement with VASP, so a repeat in VASP isn't wholly independent.", "warnings": ["The 4f electrons of Sm are held in the core, as for a trivalent atom, by pslibrary's PAW files with an added f projector that was set by agreement with VASP.", "Nothing tests how far the two crystals would react in time, or whether this interface could be grown. Other faces, endings or oxygen contents can give very different values."], "substrate": {"formula": "RuP2", "space_group": "Pnnm", "lattice_lengths_A": [5.105, 5.891, 2.889], "face": "(010)", "cells_in_the_ending": 1, "outer_planes_before_relaxing": "P, Ru at 0.7 Å, P at 1.5 Å, P at 2.9 Å", "on_the_relaxed_bare_face": "each element's outermost atom lies at a depth of 0.0 Å for P and 0.9 Å for Ru", "hse06_gap_eV": 1.05, "r2scan_rvv10_gap_without_spin_orbit_coupling_eV": 0.61, "spin_orbit_coupling_included": true, "bare_ionisation_energy_eV": 6.23, "bare_electron_affinity_eV": 5.19}, "film": {"formula": "SmSI", "space_group": "R-3m", "lattice_lengths_A": [4.557, 4.557, 32.732], "face": "(0001)", "cells_in_the_ending": 1, "outer_planes_before_relaxing": "I, Sm at 2.0 Å, S at 2.8 Å", "on_the_relaxed_bare_face": "each element's outermost atom lies at a depth of 0.0 Å for I, 2.0 Å for Sm and 2.9 Å for S", "note": "The lattice lengths are the unstrained crystal's, and the bare levels the strained film's.", "hse06_gap_eV": 3.18, "r2scan_rvv10_gap_without_spin_orbit_coupling_eV": 2.68, "spin_orbit_coupling_included": true, "bare_ionisation_energy_eV": 6.49, "bare_electron_affinity_eV": 3.31}, "fit": "6 cells of SmSI(0001) on 7 of RuP₂(010), with [10-10] along [10-2], in 103.2 Å² and 240 atoms; the film is strained by −1.2% and −3.2% in the plane and +2.2% along its normal", "values": {"valence_offset_eV": -0.49, "conduction_offset_eV": 1.64, "work_of_separation_J_per_m2": 0.23, "shortest_distance_across_A": 3.5, "interface_dipole_eV": -0.23, "alignment": "straddling (type I), with the lower conduction edge in RuP₂ and the higher valence edge in RuP₂"}, "standard_errors": {}, "definitions": {"valence_offset_eV": "The film's valence edge less the substrate's.", "conduction_offset_eV": "The film's conduction edge less the substrate's.", "work_of_separation_J_per_m2": "The energy to part the interface into two relaxed slabs, with the film still strained.", "shortest_distance_across_A": "The shortest distance between an atom of the substrate and one of the film.", "interface_dipole_eV": "How far joining raises the film's levels against the substrate's, from where a common vacuum level puts them."}, "search": ["the learned potential PET-MAD, with D3's dispersion, relaxed 32 placings, and has a work of separation of 0.27 J/m² for this one", "RuP₂ ends, before relaxing and in one cell of its face, in P, Ru at 0.7 Å, P at 1.5 Å, P at 2.9 Å", "SmSI ends, before relaxing and in one cell of its face, in I, Sm at 2.0 Å, S at 2.8 Å", "the potential has no spin, and was given Y in place of Sm"], "other_endings": [], "bonding": "shortest distance across 3.50 Å (I–P, the film's atom first); contacts within 1.17 times their covalent radii and 0.7 Å of both atoms' shortest: none", "structure": {"cell_A": [[-5.778, 5.105, 0.0], [-8.667, -10.209, 0.0], [0.0, 0.0, 57.6]], "symbols": "P Ru P P Ru P P Ru P P Ru P P Ru P P Ru P P Ru P P Ru P P Ru P P Ru P P Ru P P Ru P P Ru P P Ru P P Ru P P Ru P P Ru P P Ru P P Ru P P Ru P P Ru P P Ru P P Ru P P Ru P P Ru P P Ru P P Ru P P Ru P P Ru P P Ru P P Ru P P Ru P P Ru P P Ru P P Ru P P Ru P P Ru P P Ru P P Ru P P Ru P P Ru P P Ru P P Ru P P Ru P P Ru P P Ru P P Ru P P Ru P P Ru P P Ru P P Ru P P Ru P P Ru P P Ru P P Ru P P Ru P I Sm S S Sm I I Sm S S Sm I I Sm S S Sm I I Sm S S Sm I I Sm S S Sm I I Sm S S Sm I I Sm S S Sm I I Sm S S Sm I I Sm S S Sm I I Sm S S Sm I I Sm S S Sm I I Sm S S Sm I", "substrate_atoms": 168, "positions_from_the_learned_potential_A": [[-5.78, -5.91, 6.94], [-10.11, -2.52, 7.73], [-11.56, -4.25, 8.39], [-10.11, -1.72, 9.83], [-11.55, -5.1, 10.6], [-10.11, -3.39, 11.31], [-5.78, -5.93, 12.78], [-10.11, -2.55, 13.52], [-11.56, -4.28, 14.27], [-10.11, -1.72, 15.73], [-11.56, -5.1, 16.47], [-10.11, -3.38, 17.21], [-5.78, -5.93, 18.67], [-10.11, -2.55, 19.42], [-11.56, -4.28, 20.16], [-10.11, -1.72, 21.62], [-11.56, -5.1, 22.36], [-10.11, -3.38, 23.11], [-5.78, -5.95, 24.57], [-10.11, -2.55, 25.29], [-11.56, -4.27, 26.06], [-10.11, -1.7, 27.5], [-11.55, -5.06, 28.16], [-10.1, -3.35, 28.96], [-8.67, -0.81, 6.94], [-7.22, -2.52, 7.73], [-8.67, -4.25, 8.39], [-7.22, -1.72, 9.83], [-8.67, -5.1, 10.6], [-7.22, -3.39, 11.31], [-8.67, -0.83, 12.78], [-7.22, -2.55, 13.52], [-8.67, -4.28, 14.27], [-7.22, -1.72, 15.73], [-8.67, -5.1, 16.47], [-7.22, -3.38, 17.21], [-8.67, -0.83, 18.67], [-7.22, -2.55, 19.42], [-8.67, -4.28, 20.16], [-7.22, -1.72, 21.62], [-8.67, -5.1, 22.36], [-7.22, -3.38, 23.11], [-8.67, -0.83, 24.57], [-7.23, -2.55, 25.29], [-8.67, -4.27, 26.05], [-7.23, -1.65, 27.48], [-8.67, -5.07, 28.15], [-7.23, -3.37, 28.85], [-2.89, -0.81, 6.94], [-7.22, 2.59, 7.73], [-8.67, 0.86, 8.39], [-7.22, 3.39, 9.83], [-8.67, 0.0, 10.6], [-7.22, 1.72, 11.31], [-2.89, -0.83, 12.78], [-7.22, 2.55, 13.52], [-8.67, 0.83, 14.27], [-7.22, 3.38, 15.73], [-8.67, -0.0, 16.47], [-7.22, 1.72, 17.21], [-2.89, -0.83, 18.67], [-7.22, 2.55, 19.42], [-8.67, 0.83, 20.16], [-7.22, 3.38, 21.62], [-8.67, -0.0, 22.36], [-7.22, 1.72, 23.11], [-2.89, -0.84, 24.57], [-7.23, 2.55, 25.29], [-8.67, 0.84, 26.07], [-1.46, -1.7, 27.5], [-8.68, 0.05, 28.17], [-7.23, 1.77, 28.96], [-5.78, -0.81, 6.94], [-4.34, -2.52, 7.73], [-5.78, -4.25, 8.39], [-4.33, -1.72, 9.83], [-5.78, -5.1, 10.6], [-4.33, -3.39, 11.31], [-5.78, -0.83, 12.78], [-4.33, -2.55, 13.52], [-5.78, -4.28, 14.27], [-4.33, -1.72, 15.73], [-5.78, -5.1, 16.47], [-4.33, -3.38, 17.21], [-5.78, -0.83, 18.67], [-4.33, -2.55, 19.42], [-5.78, -4.28, 20.16], [-4.33, -1.72, 21.62], [-5.78, -5.1, 22.36], [-4.33, -3.38, 23.11], [-5.78, -0.83, 24.57], [-4.34, -2.55, 25.29], [-5.78, -4.27, 26.05], [-4.35, -1.69, 27.49], [-5.78, -5.07, 28.15], [-4.35, -3.33, 28.95], [-5.78, 4.3, 6.94], [-4.34, 2.59, 7.73], [-5.78, 0.86, 8.39], [-4.33, 3.39, 9.83], [-5.78, 0.0, 10.6], [-4.33, 1.72, 11.31], [-5.78, 4.28, 12.78], [-4.33, 2.55, 13.52], [-5.78, 0.83, 14.27], [-4.33, 3.38, 15.73], [-5.78, -0.0, 16.47], [-4.33, 1.72, 17.21], [-5.78, 4.28, 18.67], [-4.33, 2.55, 19.42], [-5.78, 0.83, 20.16], [-4.33, 3.38, 21.62], [-5.78, -0.0, 22.36], [-4.33, 1.72, 23.11], [-5.78, 4.27, 24.58], [-4.34, 2.56, 25.29], [-5.78, 0.84, 26.07], [-4.33, 3.41, 27.5], [-5.78, 0.05, 28.16], [-4.33, 1.78, 28.96], [-11.56, -5.91, 6.94], [-10.11, -7.62, 7.73], [-2.89, 0.86, 8.39], [-10.11, -6.82, 9.83], [-2.89, 0.0, 10.6], [-10.11, -8.49, 11.31], [-11.56, -5.93, 12.78], [-10.11, -7.66, 13.52], [-2.89, 0.83, 14.27], [-10.11, -6.83, 15.73], [-2.89, -0.0, 16.47], [-10.11, -8.48, 17.21], [-11.56, -5.93, 18.67], [-10.11, -7.66, 19.42], [-2.89, 0.83, 20.16], [-10.11, -6.83, 21.62], [-2.89, -0.0, 22.36], [-10.11, -8.48, 23.11], [-11.55, -5.94, 24.57], [-10.11, -7.66, 25.29], [-2.89, 0.83, 26.06], [-10.12, -6.8, 27.49], [-2.9, 0.04, 28.15], [-10.14, -8.47, 28.92], [-8.67, -5.91, 6.94], [-7.22, -7.62, 7.73], [-8.67, -9.35, 8.39], [-7.22, -6.82, 9.83], [-8.67, -10.21, 10.6], [-7.22, -8.49, 11.31], [-8.67, -5.93, 12.78], [-7.22, -7.66, 13.52], [-8.67, -9.38, 14.27], [-7.22, -6.83, 15.73], [0.0, 0.0, 16.47], [-7.22, -8.48, 17.21], [-8.67, -5.93, 18.67], [-7.22, -7.66, 19.42], [-8.67, -9.38, 20.16], [-7.22, -6.83, 21.62], [0.0, 0.0, 22.36], [-7.22, -8.48, 23.11], [-8.67, -5.95, 24.57], [-7.22, -7.66, 25.29], [-8.67, -9.38, 26.07], [-7.22, -6.81, 27.49], [-8.67, -10.17, 28.17], [-7.22, -8.47, 28.93], [-8.37, -8.47, 50.66], [-11.75, -2.52, 48.68], [-12.22, -5.06, 47.91], [-11.77, -2.55, 45.91], [-12.24, -5.09, 45.09], [-9.84, -4.25, 43.05], [-11.75, -2.53, 39.7], [-12.23, -5.09, 37.66], [-9.82, -4.22, 36.84], [-12.28, -5.12, 34.82], [-8.39, -8.48, 34.07], [-11.77, -2.49, 32.15], [-2.59, -1.66, 50.66], [-5.97, 4.28, 48.68], [-6.44, 1.74, 47.91], [-5.99, 4.25, 45.91], [-6.46, 1.72, 45.09], [-4.06, 2.56, 43.05], [-5.97, 4.28, 39.7], [-6.45, 1.72, 37.66], [-4.04, 2.58, 36.84], [-6.45, 1.7, 34.8], [-2.6, -1.7, 34.06], [-5.97, 4.27, 31.97], [-4.04, 2.59, 50.66], [-10.3, -6.78, 48.68], [-2.11, 0.89, 47.91], [-10.32, -6.81, 45.91], [-2.13, 0.86, 45.09], [-8.39, -8.5, 43.05], [-10.3, -6.78, 39.7], [-2.12, 0.87, 37.66], [-8.37, -8.48, 36.84], [-2.15, 0.84, 34.79], [-4.05, 2.57, 34.04], [-10.33, -6.72, 32.07], [-5.48, -5.06, 50.66], [-8.86, 0.88, 48.68], [-9.33, -1.66, 47.91], [-8.88, 0.85, 45.91], [-9.35, -1.69, 45.09], [-6.95, -0.85, 43.05], [-8.86, 0.88, 39.7], [-9.34, -1.68, 37.66], [-6.93, -0.82, 36.84], [-9.36, -1.71, 34.86], [-5.5, -5.1, 34.11], [-8.87, 0.76, 32.13], [-6.93, -0.81, 50.66], [-4.52, 0.03, 48.68], [-5.0, -2.51, 47.91], [-4.54, -0.0, 45.91], [-5.02, -2.54, 45.09], [-2.61, -1.7, 43.05], [-4.53, 0.02, 39.7], [-5.01, -2.54, 37.66], [-2.59, -1.67, 36.84], [-5.0, -2.56, 34.84], [-6.94, -0.86, 34.09], [-4.54, -0.1, 32.03], [-9.82, -4.21, 50.66], [-7.41, -3.38, 48.68], [-7.88, -5.91, 47.91], [-7.43, -3.4, 45.91], [-7.91, -5.94, 45.09], [-5.5, -5.1, 43.05], [-7.42, -3.38, 39.7], [-7.9, -5.94, 37.66], [-5.48, -5.07, 36.84], [-7.94, -5.96, 34.85], [-9.85, -4.23, 34.1], [-7.43, -3.41, 32.18]], "relaxed_positions_A": [[-5.78, -5.91, 6.94], [-10.11, -2.52, 7.73], [-11.56, -4.25, 8.39], [-10.11, -1.72, 9.83], [-11.55, -5.1, 10.6], [-10.11, -3.39, 11.31], [-5.78, -5.93, 12.78], [-10.11, -2.55, 13.52], [-11.56, -4.28, 14.27], [-10.11, -1.72, 15.73], [-11.56, -5.1, 16.47], [-10.11, -3.38, 17.21], [-5.78, -5.93, 18.67], [-10.11, -2.55, 19.42], [-11.56, -4.28, 20.16], [-10.11, -1.72, 21.62], [-11.56, -5.1, 22.36], [-10.11, -3.38, 23.11], [-5.78, -5.95, 24.56], [-10.11, -2.56, 25.3], [-11.55, -4.27, 26.06], [-10.1, -1.72, 27.52], [-11.55, -5.02, 28.14], [-10.08, -3.35, 29.03], [-8.67, -0.81, 6.94], [-7.22, -2.52, 7.73], [-8.67, -4.25, 8.39], [-7.22, -1.72, 9.83], [-8.67, -5.1, 10.6], [-7.22, -3.39, 11.31], [-8.67, -0.83, 12.78], [-7.22, -2.55, 13.52], [-8.67, -4.28, 14.27], [-7.22, -1.72, 15.73], [-8.67, -5.1, 16.47], [-7.22, -3.38, 17.21], [-8.67, -0.83, 18.67], [-7.22, -2.55, 19.42], [-8.67, -4.28, 20.16], [-7.22, -1.72, 21.62], [-8.67, -5.1, 22.36], [-7.22, -3.38, 23.11], [-8.67, -0.84, 24.56], [-7.22, -2.54, 25.29], [-8.66, -4.27, 26.05], [-7.22, -1.69, 27.49], [-8.65, -5.03, 28.12], [-7.2, -3.33, 28.97], [-2.89, -0.81, 6.94], [-7.22, 2.59, 7.73], [-8.67, 0.86, 8.39], [-7.22, 3.39, 9.83], [-8.67, 0.0, 10.6], [-7.22, 1.72, 11.31], [-2.89, -0.83, 12.78], [-7.22, 2.55, 13.52], [-8.67, 0.83, 14.27], [-7.22, 3.38, 15.73], [-8.67, 0.0, 16.47], [-7.22, 1.72, 17.21], [-2.89, -0.83, 18.67], [-7.22, 2.55, 19.42], [-8.67, 0.83, 20.16], [-7.22, 3.38, 21.62], [-8.67, 0.0, 22.36], [-7.22, 1.72, 23.11], [-2.89, -0.84, 24.56], [-7.22, 2.55, 25.3], [-8.67, 0.83, 26.06], [-1.44, -1.72, 27.52], [-8.67, 0.08, 28.13], [-7.22, 1.77, 29.04], [-5.78, -0.81, 6.94], [-4.34, -2.52, 7.73], [-5.78, -4.25, 8.39], [-4.33, -1.72, 9.83], [-5.78, -5.1, 10.6], [-4.33, -3.39, 11.31], [-5.78, -0.83, 12.78], [-4.33, -2.55, 13.52], [-5.78, -4.28, 14.27], [-4.33, -1.72, 15.73], [-5.78, -5.1, 16.47], [-4.33, -3.38, 17.21], [-5.78, -0.83, 18.67], [-4.33, -2.55, 19.42], [-5.78, -4.28, 20.16], [-4.33, -1.72, 21.62], [-5.78, -5.1, 22.36], [-4.33, -3.38, 23.11], [-5.78, -0.84, 24.56], [-4.33, -2.55, 25.3], [-5.78, -4.28, 26.05], [-4.34, -1.71, 27.51], [-5.78, -5.04, 28.11], [-4.36, -3.33, 29.02], [-5.78, 4.3, 6.94], [-4.34, 2.59, 7.73], [-5.78, 0.86, 8.39], [-4.33, 3.39, 9.83], [-5.78, 0.0, 10.6], [-4.33, 1.72, 11.31], [-5.78, 4.28, 12.78], [-4.33, 2.55, 13.52], [-5.78, 0.83, 14.27], [-4.33, 3.38, 15.73], [-5.78, 0.0, 16.47], [-4.33, 1.72, 17.21], [-5.78, 4.28, 18.67], [-4.33, 2.55, 19.42], [-5.78, 0.83, 20.16], [-4.33, 3.38, 21.62], [-5.78, 0.0, 22.36], [-4.33, 1.72, 23.11], [-5.78, 4.26, 24.56], [-4.33, 2.55, 25.3], [-5.77, 0.84, 26.06], [-4.32, 3.39, 27.51], [-5.77, 0.08, 28.13], [-4.31, 1.78, 29.03], [-11.56, -5.91, 6.94], [-10.11, -7.62, 7.73], [-2.89, 0.86, 8.39], [-10.11, -6.82, 9.83], [-2.89, 0.0, 10.6], [-10.11, -8.49, 11.31], [-11.56, -5.93, 12.78], [-10.11, -7.66, 13.52], [-2.89, 0.83, 14.27], [-10.11, -6.83, 15.73], [-2.89, 0.0, 16.47], [-10.11, -8.48, 17.21], [-11.56, -5.93, 18.67], [-10.11, -7.66, 19.42], [-2.89, 0.83, 20.16], [-10.11, -6.83, 21.62], [-2.89, 0.0, 22.36], [-10.11, -8.48, 23.11], [-11.55, -5.94, 24.57], [-10.11, -7.66, 25.3], [-2.89, 0.83, 26.06], [-10.11, -6.82, 27.53], [-2.88, 0.06, 28.12], [-10.1, -8.48, 29.02], [-8.67, -5.91, 6.94], [-7.22, -7.62, 7.73], [-8.67, -9.35, 8.39], [-7.22, -6.82, 9.83], [-8.67, -10.21, 10.6], [-7.22, -8.49, 11.31], [-8.67, -5.93, 12.78], [-7.22, -7.66, 13.52], [-8.67, -9.38, 14.27], [-7.22, -6.83, 15.73], [0.0, 0.0, 16.47], [-7.22, -8.48, 17.21], [-8.67, -5.93, 18.67], [-7.22, -7.66, 19.42], [-8.67, -9.38, 20.16], [-7.22, -6.83, 21.62], [0.0, 0.0, 22.36], [-7.22, -8.48, 23.11], [-8.67, -5.95, 24.56], [-7.22, -7.66, 25.3], [-8.67, -9.38, 26.05], [-7.22, -6.83, 27.52], [-8.67, -10.16, 28.12], [-7.25, -8.46, 29.02], [-8.37, -8.46, 51.08], [-11.75, -2.52, 49.09], [-12.22, -5.06, 48.32], [-11.77, -2.55, 46.32], [-12.24, -5.08, 45.5], [-9.84, -4.24, 43.46], [-11.75, -2.52, 40.11], [-12.23, -5.08, 38.07], [-9.82, -4.22, 37.25], [-12.29, -5.12, 35.19], [-8.39, -8.48, 34.35], [-11.75, -2.48, 32.4], [-2.59, -1.65, 51.08], [-5.97, 4.29, 49.09], [-6.44, 1.75, 48.32], [-5.99, 4.26, 46.32], [-6.46, 1.72, 45.5], [-4.06, 2.56, 43.46], [-5.97, 4.29, 40.11], [-6.46, 1.72, 38.07], [-4.04, 2.59, 37.25], [-6.45, 1.71, 35.17], [-2.6, -1.7, 34.33], [-5.97, 4.29, 32.23], [-4.04, 2.6, 51.08], [-10.3, -6.77, 49.09], [-2.11, 0.9, 48.32], [-10.32, -6.8, 46.32], [-2.13, 0.87, 45.5], [-8.39, -8.5, 43.46], [-10.31, -6.78, 40.11], [-2.12, 0.87, 38.07], [-8.37, -8.47, 37.25], [-2.15, 0.84, 35.16], [-4.05, 2.57, 34.32], [-10.31, -6.7, 32.31], [-5.48, -5.06, 51.08], [-8.86, 0.88, 49.09], [-9.33, -1.65, 48.32], [-8.88, 0.86, 46.32], [-9.35, -1.68, 45.5], [-6.95, -0.84, 43.46], [-8.86, 0.88, 40.11], [-9.35, -1.68, 38.07], [-6.93, -0.81, 37.25], [-9.36, -1.7, 35.24], [-5.51, -5.09, 34.42], [-8.87, 0.77, 32.37], [-6.93, -0.8, 51.08], [-4.53, 0.03, 49.09], [-5.0, -2.5, 48.32], [-4.55, 0.0, 46.32], [-5.02, -2.53, 45.5], [-2.62, -1.69, 43.46], [-4.53, 0.03, 40.11], [-5.01, -2.53, 38.07], [-2.6, -1.66, 37.25], [-4.99, -2.55, 35.21], [-6.94, -0.85, 34.4], [-4.55, -0.06, 32.28], [-9.82, -4.21, 51.08], [-7.41, -3.37, 49.09], [-7.89, -5.91, 48.32], [-7.44, -3.4, 46.32], [-7.91, -5.94, 45.5], [-5.5, -5.09, 43.46], [-7.42, -3.37, 40.11], [-7.9, -5.93, 38.07], [-5.48, -5.07, 37.25], [-7.94, -5.97, 35.22], [-9.85, -4.23, 34.41], [-7.44, -3.4, 32.46]], "largest_force_eV_per_A": 0.044}, "run_times": ["structure search with the learned potential PET-MAD and D3 (240 atoms): 365 s on 16 vCPUs (AMD EPYC).", "r²SCAN+rVV10 potentials and edges of a bulk crystal in our DFT code, 2 runs (6 atoms): 6 to 8 s each on 16 vCPUs (AMD EPYC).", "HSE06 band edges of a bulk crystal in our DFT code (6 atoms): 5 s on 16 vCPUs (AMD EPYC).", "HSE06 band edges of a bulk crystal in our DFT code (6 atoms): 45 s on 16 vCPUs (AMD EPYC).", "r²SCAN+rVV10 relaxation of a slab in our DFT code, 3 runs (72 to 240 atoms): 144 to 1,104 s each on 16 vCPUs (AMD EPYC, Intel Xeon).", "r²SCAN+rVV10 single point of a slab in our DFT code (240 atoms): 243 s on 60 vCPUs (Intel Xeon).", "r²SCAN+rVV10 single point of a slab in our DFT code, 2 runs (72 to 168 atoms): 47 to 120 s each on 16 vCPUs (AMD EPYC)."]}